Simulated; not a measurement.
{"series": "Pairs of B on a site of Mg with a defect on a site of O in rock-salt MgO, at the charge 0", "what_changes": "the partner", "about": "These values are gathered from the members' own records, and the series may have further members that aren't given here. A pair of members is compared in the methods that have both. The methods disagree on it if two put it in opposite orders, each by more than any stated margin, and it's otherwise too close to tell if one is within that margin. Signs are counted likewise. A percentage is null where the mean size is within the margin. Agreement between methods doesn't show that they're right.", "quantities": [{"quantity": "the relaxation volume, in Å³", "methods_and_checks": ["Plane-wave PAW DFT, from supercells' stresses, with each method on its own lattice. Against measurements, and as a share of their mean size, HSE06 missed the volumes of 12 dopants in Si, Ge, GaAs and diamond by 20% on average, the pressure shifts of 16 levels in Si, Ge, GaAs and InP by 19%, and the traceless dipoles of 6 defects in Si and diamond by 26%, with every clear sign right. Most of those levels' shifts are largely the band's own. No other host was checked, and so no oxide or nitride."], "members": [{"member": "F on a site of O", "HSE06": 10.4, "DD-r²SCAN": 9.5, "r²SCAN": 9.9}, {"member": "N on a site of O", "HSE06": 3.1, "DD-r²SCAN": 2.9, "r²SCAN": 2.9}], "agreement": {"margin": 0.7, "all methods": {"on_each_member's_sign": {"agree": 2, "disagree": 0}, "on_each_pair's_order": {"agree": 1, "disagree": 0}}, "DD-r²SCAN against HSE06": {"on_each_member's_sign": {"agree": 2, "disagree": 0}, "on_each_pair's_order": {"agree": 1, "disagree": 0}, "mean_difference": -0.55, "mean_absolute_difference_as_percent_of_the_mean_size": 8.1, "mean_absolute_difference_in_changes_between_members_as_percent_of_their_mean_size": 9.6}, "r²SCAN against HSE06": {"on_each_member's_sign": {"agree": 2, "disagree": 0}, "on_each_pair's_order": {"agree": 1, "disagree": 0}, "mean_difference": -0.35, "mean_absolute_difference_as_percent_of_the_mean_size": 5.2, "mean_absolute_difference_in_changes_between_members_as_percent_of_their_mean_size": 4.1}}}]}